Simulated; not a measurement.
{"material": "P6₃/mmc NiSb(10-10) on I-42d CuGaS₂(110)", "family": "metals on semiconductors and insulators", "design": {"substrate": "CuGaS2", "film": "NiSb", "fit": 1}, "method": "One abrupt interface between two stoichiometric slabs in vacuum, at 0 K, with the film strained to the substrate. Indices are on the axes of each space group's standard setting. Each crystal was relaxed beforehand in r²SCAN+rVV10 in VASP. The learned potential PET-MAD ranked its faces and endings, and with D3 chose the arrangement, and but for magnetic metals and some other magnets set the film's thinning and inner displacements and each slab's far face, which DFT holds as they are. r²SCAN+rVV10 in our DFT code (PAW, 480 eV, dipole correction) relaxed up to 6 Å on each side of the interface, and the same atoms of each slab alone, for up to three pairs of endings. The values are those of the pair with the highest work of separation less the cost of its two cuts, which is the potential's less what the bare slabs gain in DFT. Band edges are those of the unstrained bulk crystals in HSE06, plus any spin–orbit shift from r²SCAN in VASP, lined up by the atoms' potentials in each slab's middle, and followed to the interface along any field there.", "check_against_measurements": {"summary": "The barriers were compared with published measurements on 249 pairs, whatever face was measured and with a pair's two barriers related by its measured gap, and were 0.45 eV off for electrons and 0.53 for holes (root mean square), with the largest misses on wide gaps. Their differences between two substrates under one metal beat predicting none, though for electrons only narrowly without the gaps of over 5 eV, but those between two metals on one substrate didn't: they were 0.44 eV off against 0.38, though 70% of those measured at 0.2 eV or more had the right sign. The works were compared with those of 62 pairs, mostly from liquid drops on ceramics or glass and then raised by 28% (the median by which the solid metals' calculated surface energies exceed their liquids' measured surface tensions), and were 0.76 J/m² too high on average, most of all on nitrides, SiC and diamond, and their differences were worse than predicting none (1.04 against 0.54 J/m²). The dipole is unchecked. Where two metals' barriers were calculated to differ by 0.65 eV or more, the measured difference was typically a third of that, so a ranking of metals is the calculation's, and may not hold in real contacts. The 25 electron barriers that were calculated at 0.6 eV or less, with 1.5 eV or more for holes, were 0.5 eV too low on average. About a fifth of the library was added after this comparison: most of its magnets, ordered alloys and semimetals, every crystal of over 24 atoms, and those with Pr, Nd or a noble gas. Eleven electron barriers with those metals, seven of them Cr's, were then 0.77 eV off, or 0.43 without Cr on BN, which was 2.2 eV too low. Three more were stopped unfinished.", "properties": {"electron barrier": {"bar": "missed, with an error in a change of substrate of 0.63 eV, against a bar of 0.40 and 1.31 for predicting no change", "least_change_taken_as_resolved": "0.65 eV"}, "hole barrier": {"bar": "missed, with an error in a change of substrate of 0.80 eV, against a bar of 0.40 and 1.71 for predicting no change", "least_change_taken_as_resolved": "0.8 eV"}}, "failed": {"a barrier's change between two metals on one substrate": "an error of 0.44 eV, against a bar of 0.40 and 0.38 for predicting no change", "work of separation": "an error in a change of 1.04 J/m², against a bar of 0.45 and 0.54 for predicting no change"}}, "known_limit": "Against measurements of liquid metals on crystals with a gap, this method's works of separation did worse than predicting no change. They are those of ideal, clean faces, and can be many times the measured ones, above all on diamond, SiC and nitrides. Our DFT code often warns that a k-mesh, which is shifted off Γ, lacks the crystal's symmetry. For 107 bulk crystals with that warning, the HSE06 gaps were within 0.1 eV of VASP's. Its effect on the slabs is untested.", "warnings": ["Nothing tests how far the two crystals would react in time, or whether this interface could be grown. Other faces, endings or oxygen contents can give very different values."], "substrate": {"formula": "CuGaS2", "space_group": "I-42d", "lattice_lengths_A": [5.306, 5.306, 10.462], "face": "(110)", "cells_in_the_ending": 1, "outer_planes_before_relaxing": "CuGaS₂, CuGaS₂ at 1.9 Å", "on_the_relaxed_bare_face": "each element's outermost atom lies at a depth of 0.0 Å for S, 0.8 Å for Cu and 0.8 Å for Ga", "hse06_gap_eV": 2.18, "r2scan_rvv10_gap_without_spin_orbit_coupling_eV": 1.28, "spin_orbit_coupling_included": true, "bare_ionisation_energy_eV": 6.04, "bare_electron_affinity_eV": 3.85}, "film": {"formula": "NiSb", "space_group": "P6_3/mmc", "lattice_lengths_A": [3.915, 3.915, 5.102], "face": "(10-10)", "cells_in_the_ending": 1, "outer_planes_before_relaxing": "Sb, Ni₂ at 1.1 Å, Sb at 2.3 Å", "on_the_relaxed_bare_face": "each element's outermost atom lies at a depth of 0.0 Å for Sb and 1.2 Å for Ni", "note": "The lattice lengths are the unstrained crystal's, and the bare levels the strained film's.", "bare_work_function_eV": 4.74}, "fit": "2 cells of NiSb(10-10) on 1 of CuGaS₂(110), with [1-213] along [1-11], in 39.2 Å² and 80 atoms; the film is strained by +2.5% and −4.2% in the plane and +1.0% along its normal", "values": {"electron_barrier_eV": 1.18, "hole_barrier_eV": 1.0, "work_of_separation_J_per_m2": 0.78, "shortest_distance_across_A": 2.43, "interface_dipole_eV": -0.3}, "standard_errors": {}, "definitions": {"electron_barrier_eV": "The substrate's conduction edge less the Fermi level.", "hole_barrier_eV": "The Fermi level less the substrate's valence edge.", "work_of_separation_J_per_m2": "The energy to part the interface into two relaxed slabs, with the film still strained.", "shortest_distance_across_A": "The shortest distance between an atom of the substrate and one of the film.", "interface_dipole_eV": "How far joining raises the film's levels against the substrate's, from where a common vacuum level puts them."}, "search": ["the learned potential PET-MAD, with D3's dispersion, relaxed 32 placings, and has a work of separation of 0.98 J/m² for this one", "CuGaS₂ ends, before relaxing and in one cell of its face, in CuGaS₂, CuGaS₂ at 1.9 Å", "NiSb ends, before relaxing and in one cell of its face, in Sb, Ni₂ at 1.1 Å, Sb at 2.3 Å"], "other_endings": [], "bonding": "shortest distance across 2.43 Å (Ni–S, the film's atom first); contacts within 1.17 times their covalent radii and 0.7 Å of both atoms' shortest: Ni–S 2.5 per nm² at 2.43 Å, Sb–Cu 2.5 per nm² at 2.60 Å, Sb–Ga 2.5 per nm² at 2.62 Å", "structure": {"cell_A": [[6.437, 0.0, 0.0], [-2.065, 6.097, 0.0], [0.0, 0.0, 50.4]], "symbols": "S Cu Ga S S Cu Ga S S Cu Ga S S Cu Ga S S Cu Ga S S Cu Ga S S Cu Ga S S Cu Ga S S Cu Ga S S Cu Ga S S Cu Ga S S Cu Ga S Sb Ni Ni Sb Sb Ni Ni Sb Sb Ni Ni Sb Sb Ni Ni Sb Sb Ni Ni Sb Sb Ni Ni Sb Sb Ni Ni Sb Sb Ni Ni Sb", "substrate_atoms": 48, "positions_from_the_learned_potential_A": [[-1.05, 5.41, 7.92], [5.07, 3.24, 8.45], [2.93, 0.37, 8.44], [3.25, 2.34, 7.6], [0.09, 2.28, 9.83], [2.35, 2.87, 9.62], [4.31, 6.09, 9.8], [2.2, 5.25, 9.8], [3.26, 2.29, 11.66], [1.14, 6.09, 11.66], [-1.01, 3.06, 11.67], [-1.02, 5.35, 11.68], [2.22, 5.34, 13.55], [0.0, 0.0, 13.55], [2.19, 3.05, 13.55], [0.03, 2.29, 13.55], [-1.0, 5.33, 15.42], [5.4, 3.05, 15.43], [3.22, 0.0, 15.43], [3.25, 2.29, 15.43], [0.03, 2.29, 17.3], [2.19, 3.05, 17.3], [0.0, 0.0, 17.3], [2.22, 5.33, 17.3], [3.25, 2.29, 19.18], [3.22, 0.0, 19.18], [5.4, 3.05, 19.18], [-1.0, 5.34, 19.18], [2.22, 5.34, 21.05], [0.0, 0.0, 21.05], [2.19, 3.05, 21.05], [0.03, 2.29, 21.06], [-1.0, 5.33, 22.93], [5.4, 3.05, 22.93], [3.22, 0.0, 22.93], [3.25, 2.29, 22.93], [0.02, 2.29, 24.8], [2.16, 3.09, 24.75], [0.0, 0.0, 24.8], [2.2, 5.36, 24.85], [3.23, 2.28, 26.59], [1.24, 6.08, 26.85], [5.38, 3.02, 26.69], [-0.96, 5.32, 26.64], [2.13, 5.34, 28.82], [4.19, 6.09, 28.33], [2.14, 3.09, 28.43], [-0.01, 2.27, 28.58], [0.34, 1.97, 42.8], [4.66, 1.18, 41.55], [-1.79, 5.81, 41.55], [4.65, 3.5, 40.58], [5.69, 0.45, 39.37], [1.45, 5.79, 38.25], [3.6, 4.25, 38.25], [-0.69, 5.02, 37.09], [0.34, 1.97, 36.01], [4.61, 1.21, 34.85], [-1.77, 5.8, 34.85], [4.66, 3.5, 33.77], [5.61, 0.51, 32.56], [-0.8, 2.82, 31.41], [1.39, 1.21, 31.68], [-0.94, 5.18, 30.38], [2.52, 5.02, 42.8], [0.41, 4.23, 41.55], [2.46, 2.76, 41.55], [2.46, 0.45, 40.58], [1.43, 3.5, 39.37], [-0.73, 2.74, 38.25], [1.41, 1.2, 38.25], [3.56, 1.97, 37.09], [2.52, 5.02, 36.01], [0.37, 4.26, 34.86], [2.47, 2.74, 34.83], [2.5, 0.42, 33.71], [1.32, 3.57, 32.54], [1.46, 5.74, 31.08], [3.55, 4.28, 31.71], [3.39, 2.09, 30.49]], "relaxed_positions_A": [[-1.05, 5.41, 7.92], [5.07, 3.24, 8.45], [2.93, 0.37, 8.44], [3.25, 2.34, 7.6], [0.09, 2.28, 9.83], [2.35, 2.87, 9.62], [4.31, 6.09, 9.8], [2.2, 5.25, 9.8], [3.26, 2.29, 11.66], [1.14, 6.09, 11.66], [-1.01, 3.06, 11.67], [-1.02, 5.35, 11.68], [2.22, 5.34, 13.55], [0.0, 0.0, 13.55], [2.19, 3.05, 13.55], [0.03, 2.29, 13.55], [-1.0, 5.33, 15.42], [5.4, 3.05, 15.43], [3.22, 0.0, 15.43], [3.25, 2.29, 15.43], [0.03, 2.29, 17.3], [2.19, 3.05, 17.3], [0.0, 0.0, 17.3], [2.22, 5.33, 17.3], [3.25, 2.29, 19.18], [3.22, 0.0, 19.18], [5.4, 3.05, 19.18], [-1.0, 5.34, 19.18], [2.22, 5.34, 21.05], [0.0, 0.0, 21.05], [2.19, 3.05, 21.05], [0.03, 2.29, 21.06], [-1.0, 5.33, 22.93], [5.4, 3.05, 22.93], [3.22, 0.0, 22.93], [3.25, 2.29, 22.93], [0.02, 2.29, 24.8], [2.16, 3.08, 24.76], [-0.01, 0.01, 24.79], [2.19, 5.36, 24.85], [3.22, 2.29, 26.6], [1.21, 6.08, 26.85], [5.37, 3.03, 26.68], [-0.99, 5.33, 26.64], [2.11, 5.35, 28.82], [4.19, 6.09, 28.36], [2.14, 3.1, 28.45], [-0.02, 2.28, 28.56], [0.36, 1.95, 42.86], [4.68, 1.16, 41.61], [-1.77, 5.79, 41.61], [4.68, 3.47, 40.64], [5.71, 0.43, 39.43], [1.48, 5.77, 38.31], [3.62, 4.23, 38.31], [-0.67, 5.0, 37.14], [0.36, 1.95, 36.07], [4.64, 1.19, 34.88], [-1.74, 5.78, 34.91], [4.7, 3.48, 33.81], [5.63, 0.49, 32.58], [-0.79, 2.82, 31.46], [1.43, 1.19, 31.72], [-0.91, 5.17, 30.38], [2.55, 5.0, 42.86], [0.43, 4.21, 41.61], [2.48, 2.74, 41.61], [2.49, 0.43, 40.64], [1.46, 3.48, 39.43], [-0.71, 2.72, 38.31], [1.44, 1.18, 38.31], [3.58, 1.95, 37.14], [2.55, 5.0, 36.07], [0.4, 4.24, 34.91], [2.5, 2.71, 34.88], [2.51, 0.39, 33.75], [1.35, 3.56, 32.57], [1.47, 5.73, 31.13], [3.58, 4.27, 31.76], [3.42, 2.08, 30.5]], "largest_force_eV_per_A": 0.015}, "run_times": ["structure search with the learned potential PET-MAD and D3 (80 atoms): 137 s on 16 vCPUs (AMD EPYC).", "r²SCAN+rVV10 potentials and edges of a bulk crystal in our DFT code (8 atoms): 7 s on 16 vCPUs (AMD EPYC).", "HSE06 band edges of a bulk crystal in our DFT code (8 atoms): 11 s on 16 vCPUs (AMD EPYC).", "r²SCAN+rVV10 relaxation of a slab in our DFT code, 3 runs (32 to 80 atoms): 57 to 385 s each on 16 vCPUs (AMD EPYC, Intel Xeon).", "r²SCAN+rVV10 single point of a slab in our DFT code, 3 runs (32 to 80 atoms): 39 to 256 s each on 16 vCPUs (AMD EPYC, Intel Xeon)."]}